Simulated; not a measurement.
{"formula": "Fr2MnS2", "space_group": "Ibam", "property": "relaxed structure and formation energy", "method": {"name": "r²SCAN+rVV10", "program": "dft", "known_error": "On compounds with a large volume per atom in our tests, it missed measured formation enthalpies by 0.06 eV per atom and volumes by 1.7% on average."}, "notes": ["DFT took every step of the relaxation. No distortion of lower symmetry was looked for, except any that an order of spins or orbitals brings, so the crystal may be unstable against one.", "The values with spin–orbit coupling rest on a further run, with no atom moved and the spins started along c. All the others leave it out.", "The hull is built from a list of measured and predicted phases of these elements, in the same method. Most of those were relaxed by a learned potential and then loosely by DFT, which in a few left the potential's cell as it was.", "Our list of phases has no other structure of this formula, so none was compared.", "Nearly all the compounds of Fr from which the hull is built are copies of like elements' compounds, so a missing competing phase is likelier than usual.", "Francium has no stable isotope, so this crystal is radioactive.", "Its gap is called direct or indirect in the zone of the magnetic cell, which is twice as large as the crystal's primitive cell and folds its bands.", "Without a U, the gap in r²SCAN+rVV10 of a compound with moments on an open d shell can be several times too narrow.", "r²SCAN+rVV10 can choose the wrong magnetic order, or give one to a crystal that really has none."], "values": {"formation_energy_eV_per_atom": -1.304, "energy_above_hull_meV_per_atom": 0, "band_gap_eV": 2.22, "gap_is_direct": false, "least_direct_gap_eV": 2.34, "density_g_per_cm3": 5.62, "volume_Å3_per_atom": 33.41, "magnetic_order": "antiferromagnetic", "kind_of_order_is_decided_in_this_method": true, "net_moment_μB_per_formula_unit": 0.0, "formation_energy_with_spin_orbit_eV_per_atom": -1.308, "band_gap_with_spin_orbit_eV": 2.22, "dimensions_of_bonding": 3, "is_polar": false, "nearest_neighbours_Å": {"Mn–S": 2.43, "Fr–S": 3.52}, "neighbours": {"Fr": "6 S at 3.52 to 3.88 Å and 2 Mn at 3.66 Å", "Mn": "4 S at 2.43 Å [MnS₄ tetrahedron, angles 98 to 116°]", "S": "2 Mn at 2.43 Å (82° apart) and 6 Fr at 3.52 to 3.88 Å"}, "shortest_distances_of_other_pairs_Å": {"Mn–Mn": 3.19}, "lowest_mixture_of_other_formulas": [{"formula": "Fr6MnS4", "space_group": "P6_3mc", "share_of_atoms": 0.55, "formation_energy_eV_per_atom": -1.236, "structure_is_by_analogy": true}, {"formula": "Fr2Mn3S4", "space_group": "Ibam", "share_of_atoms": 0.45, "formation_energy_eV_per_atom": -1.307, "structure_is_by_analogy": true}], "energy_above_that_mixture_meV_per_atom": -36}, "structure": {"cell": {"a": 7.415, "b": 14.113, "c": 6.385}, "sites": [["Fr", "8j", 0.1626, 0.3477, 0], ["Mn", "4a", 0, 0, 0.25], ["S", "8j", 0.1732, 0.0922, 0]], "relaxed_in": "r²SCAN+rVV10", "before_relaxation": {"source": "a guess, made by putting other elements into another crystal's structure, with its cell estimated from like compounds, by learned potentials and a fit to DFT's volumes", "space_group": "Ibam", "cell": {"a": 7.468, "b": 14.118, "c": 6.598}, "sites": [["Fr", "8j", 0.1606, 0.3505, 0], ["Mn", "4a", 0, 0, 0.25], ["S", "8j", 0.1748, 0.0942, 0]]}}, "notes_on_the_results": {"notes": ["Through its 4 S, Mn shares edges with 2 Mn. That count leaves out Fr.", "The formation energy is relative to bcc Fr (a calculated form, as the solid has never been made), antiferromagnetic δ-Mn (lower in r²SCAN+rVV10 than its usual form) and orthorhombic S₈.", "The relaxed crystal is itself among the listed phases, one built by analogy with a form of Cs₂MnS₂."]}, "run_times": {"relaxation_and_ground_state": ["r²SCAN+rVV10 single point, 7 runs (spin-polarised): from 47 s (10 atoms, 32 k-points, light settings) to 2.0 min (10 atoms, 32 k-points) on 4 vCPUs (Intel Xeon), summing to 9.2 min.", "r²SCAN+rVV10 single point, 6 runs (spin-polarised): from 16 s (20 atoms, 24 k-points, light settings) to 50 s (10 atoms, 135 k-points) on 16 vCPUs, summing to 3.1 min.", "r²SCAN+rVV10 relaxation, 2 runs (spin-polarised): 62 s (10 atoms, 32 k-points, 6 steps) and 84 s (20 atoms, 18 k-points, 5 steps) on 16 vCPUs (AMD EPYC).", "r²SCAN+rVV10 single point with band energies, 3 runs (20 atoms, spin-polarised): from 28 s (8 k-points, bands at 12 k-points) to 63 s (64 k-points, bands at 18 k-points) on 16 vCPUs, summing to 2.2 min.", "r²SCAN+rVV10+SOC single point with band energies (20 atoms, 8 k-points, bands at 12 k-points): 4.2 min on 16 vCPUs (AMD EPYC).", "Together these used 3.8 vCPU-hours."]}}